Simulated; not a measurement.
{"material": "P6₃/mmc MnTe(0001) on R3c Ag₃AsSe₃(11-20)", "family": "junctions of semiconductors and insulators", "design": {"substrate": "Ag3AsSe3", "film": "MnTe", "fit": 1}, "method": "One abrupt interface between two stoichiometric slabs in vacuum, at 0 K, with the film strained to the substrate. Indices are on the axes of each space group's standard setting. Each crystal was relaxed beforehand in r²SCAN+rVV10 in VASP. The learned potential PET-MAD ranked its faces and endings, and with D3 chose the arrangement, and but for magnetic metals and some other magnets set the film's thinning and inner displacements and each slab's far face, which DFT holds as they are. r²SCAN+rVV10 in our DFT code (PAW, 480 eV, dipole correction) relaxed up to 6 Å on each side of the interface, and the same atoms of each slab alone, for up to three pairs of endings. The values are those of the pair with the highest work of separation less the cost of its two cuts, which is the potential's less what the bare slabs gain in DFT. Band edges are those of the unstrained bulk crystals in HSE06, plus any spin–orbit shift from r²SCAN in VASP, lined up by the atoms' potentials in each slab's middle, and followed to the interface along any field there.", "check_against_measurements": {"summary": "The valence offsets were compared with published measurements on 103 pairs, whatever face was measured, and the conduction offsets on 40, many of them derived from measured gaps. They were 0.91 and 0.93 eV off (root mean square). Half of the valence offsets were within 0.38 eV, but 19 missed by over 1 eV, and the worst by 3.9 eV. Sorted afterwards, those with a face that is said to be made neutral by a partly filled plane, or with a warning of a field, did no better than predicting no change, and those with a gap of over 6 eV were about 1.2 eV off. The work and the dipole are unchecked. About a fifth of the library was added after this comparison: most of its magnets, ordered alloys and semimetals, every crystal of over 24 atoms, and those with Pr, Nd or a noble gas.", "properties": {"valence offset": {"bar": "missed, with a mean error in a change of 0.92 eV, against a bar of 0.35 and 1.76 for predicting no change", "least_change_taken_as_resolved": "0.95 eV"}, "conduction offset": {"bar": "missed, with a mean error in a change of 0.70 eV, against a bar of 0.35 and 1.42 for predicting no change", "least_change_taken_as_resolved": "0.95 eV"}}}, "warnings": ["HSE06 can miss a magnet's gap by over 1 eV. It makes those of iron(III)'s and chromium(III)'s oxides too wide, and those of manganese(II)'s compounds too narrow.", "Nothing tests how far the two crystals would react in time, or whether this interface could be grown. Other faces, endings or oxygen contents can give very different values."], "caution": "Some of these results are doubtful; see the notes after them.", "substrate": {"formula": "Ag3AsSe3", "space_group": "R3c", "lattice_lengths_A": [11.353, 11.353, 8.671], "face": "(11-20)", "cells_in_the_ending": 1, "outer_planes_before_relaxing": "Ag, AgSe₂ at 0.6 Å, Ag at 1.3 Å, As₂Se at 2.4 Å", "on_the_relaxed_bare_face": "each element's outermost atom lies at a depth of 0.0 Å for Se, 0.7 Å for Ag and 2.0 Å for As", "hse06_gap_eV": 1.35, "r2scan_rvv10_gap_without_spin_orbit_coupling_eV": 0.9, "spin_orbit_coupling_included": true, "bare_ionisation_energy_eV": 5.14, "bare_electron_affinity_eV": 3.79}, "film": {"formula": "MnTe", "space_group": "P6_3/mmc", "lattice_lengths_A": [4.113, 4.113, 6.571], "face": "(0001)", "cells_in_the_ending": 2, "outer_planes_before_relaxing": "Te, Mn₂ at 1.6 Å", "on_the_relaxed_bare_face": "each element's outermost atom lies at a depth of 0.0 Å for Te and 1.5 Å for Mn", "space_group_note": "The group is that without the spins. The cell was relaxed in a magnetic order of lower symmetry.", "note": "The lattice lengths are the unstrained crystal's, and the bare levels the strained film's.", "hse06_gap_eV": 1.07, "r2scan_rvv10_gap_without_spin_orbit_coupling_eV": 0.75, "spin_orbit_coupling_included": true, "bare_ionisation_energy_eV": 5.44, "bare_electron_affinity_eV": 4.38}, "fit": "8 cells of MnTe(0001) on 2 of Ag₃AsSe₃(11-20), with [01-10] along [1-10-1], in 113.7 Å² and 224 atoms; the film is strained by +0.6% and −3.6% in the plane and +1.1% along its normal", "values": {"valence_offset_eV": 0.34, "conduction_offset_eV": 0.05, "work_of_separation_J_per_m2": 0.82, "shortest_distance_across_A": 2.58, "interface_dipole_eV": 0.64, "alignment": "between types I and II, as the two conduction edges are nearly level"}, "standard_errors": {"valence_offset_eV": 0.08, "conduction_offset_eV": 0.08, "interface_dipole_eV": 0.08}, "definitions": {"valence_offset_eV": "The film's valence edge less the substrate's.", "conduction_offset_eV": "The film's conduction edge less the substrate's.", "work_of_separation_J_per_m2": "The energy to part the interface into two relaxed slabs, with the film still strained.", "shortest_distance_across_A": "The shortest distance between an atom of the substrate and one of the film.", "interface_dipole_eV": "How far joining raises the film's levels against the substrate's, from where a common vacuum level puts them.", "standard_errors": "Rough allowances for tied endings, a field in a slab, charge in r²SCAN's bands or a semimetal's gap on the k-mesh. They aren't statistical, and leave out the method's own error."}, "search": ["the learned potential PET-MAD, with D3's dispersion, relaxed 32 placings, and has a work of separation of 0.69 J/m² for this one", "Ag₃AsSe₃ ends, before relaxing and in one cell of its face, in Ag, AgSe₂ at 0.6 Å, Ag at 1.3 Å, As₂Se at 2.4 Å", "MnTe(0001) is made neutral by a partly filled outer plane, and ends, before relaxing and in 2 cells of its face, in Te, Mn₂ at 1.6 Å", "the potential has no spin, and was given Mg in place of Mn"], "other_endings": [], "bonding": "shortest distance across 2.58 Å (Mn–Se, the film's atom first); contacts within 1.17 times their covalent radii and 0.7 Å of both atoms' shortest: Mn–Se 7.9 per nm² at 2.58–2.87 Å, Mn–Ag 0.9 per nm² at 2.79 Å, Te–Ag 6.2 per nm² at 2.84–3.27 Å", "magnetism": ["bulk MnTe is antiferromagnetic, with 4.3 µB on Mn, which came lowest from 6 collinear starts in VASP's r²SCAN before it was relaxed, by 33 meV for each magnetic atom; longer and non-collinear orders weren't tried, and the real crystal's may differ", "in our DFT code's spheres, which differ from VASP's, its magnetic atoms nearest the interface have 4.2 to 4.3 µB on Mn, against 4.3 to 4.4 µB on Mn at the bare face; inside the slab they have 4.3 µB on Mn", "MnTe's cells are counted as magnetic ones, and its slab's moments needn't cancel", "MnTe's spin–orbit shifts are for one arbitrary direction of its spins", "with spins started as in the bulk, the joined cell has 36.5 µB, and its parts 40.0"], "moments_of_the_structures_atoms_bohr_magnetons": [-0.0, -0.0, -0.0, -0.0, -0.0, -0.0, -0.0, -0.0, -0.0, -0.0, -0.0, -0.0, 0.0, -0.0, -0.0, -0.0, -0.0, -0.0, -0.0, -0.0, -0.0, 0.0, 0.0, -0.0, -0.0, 0.0, -0.0, -0.0, -0.0, -0.0, -0.0, -0.0, 0.0, -0.0, 0.0, 0.0, -0.0, -0.0, -0.0, -0.0, -0.01, -0.0, 0.0, -0.0, 0.01, -0.0, -0.01, 0.01, 0.03, 0.01, -0.01, 0.0, 0.0, 0.01, 0.01, 0.02, -0.0, -0.0, -0.0, -0.0, -0.0, -0.0, -0.0, -0.0, -0.0, -0.0, -0.0, -0.0, -0.0, 0.0, -0.0, 0.0, -0.0, -0.0, -0.0, -0.0, -0.0, -0.0, 0.0, -0.0, -0.0, -0.0, -0.0, -0.0, -0.0, -0.0, 0.0, -0.0, -0.0, -0.0, -0.0, -0.0, -0.0, 0.0, -0.0, -0.0, -0.01, -0.0, -0.01, -0.0, -0.03, -0.02, -0.0, -0.02, -0.17, -0.15, -0.01, -0.1, 0.02, 0.0, -0.0, -0.0, -0.02, 4.35, 4.41, -0.02, 0.04, -4.31, -4.4, 0.0, -0.01, 4.32, 4.33, 0.01, 0.01, -4.32, -4.32, -0.01, -0.01, 4.31, 4.32, 0.01, 0.0, -4.3, -4.31, -0.01, -0.01, 4.16, 4.31, -0.05, -0.02, 4.35, 4.41, -0.02, 0.04, -4.31, -4.4, 0.0, -0.01, 4.32, 4.33, 0.01, 0.01, -4.32, -4.32, -0.01, -0.01, 4.32, 4.32, 0.01, 0.01, -4.34, -4.31, -0.02, -0.0, 4.25, 4.28, -0.07, -0.02, 4.35, 4.41, -0.02, 0.04, -4.31, -4.4, 0.0, -0.01, 4.32, 4.33, 0.01, 0.01, -4.32, -4.32, -0.01, -0.01, 4.32, 4.31, 0.01, 0.0, -4.32, -4.28, -0.02, -0.01, 4.28, 4.22, -0.08, -0.02, 4.35, 4.41, -0.02, 0.04, -4.31, -4.4, 0.0, -0.01, 4.32, 4.33, 0.01, 0.01, -4.32, -4.32, -0.01, -0.01, 4.31, 4.31, 0.0, 0.0, -4.29, -4.27, -0.01, -0.0, 4.22, 4.21, -0.11], "structure": {"cell_A": [[7.164, 0.0, 0.0], [-0.167, 15.867, 0.0], [0.0, 0.0, 60.48]], "symbols": "Ag Ag Se Se Ag Se As As Se Ag Se Se Ag Ag Ag Ag Se Se Ag Se As As Se Ag Se Se Ag Ag Ag Ag Se Se Ag Se As As Se Ag Se Se Ag Ag Ag Ag Se Se Ag Se As As Se Ag Se Se Ag Ag Ag Ag Se Se Ag Se As As Se Ag Se Se Ag Ag Ag Ag Se Se Ag Se As As Se Ag Se Se Ag Ag Ag Ag Se Se Ag Se As As Se Ag Se Se Ag Ag Ag Ag Se Se Ag Se As As Se Ag Se Se Ag Ag Te Mn Mn Te Te Mn Mn Te Te Mn Mn Te Te Mn Mn Te Te Mn Mn Te Te Mn Mn Te Te Mn Mn Te Te Mn Mn Te Te Mn Mn Te Te Mn Mn Te Te Mn Mn Te Te Mn Mn Te Te Mn Mn Te Te Mn Mn Te Te Mn Mn Te Te Mn Mn Te Te Mn Mn Te Te Mn Mn Te Te Mn Mn Te Te Mn Mn Te Te Mn Mn Te Te Mn Mn Te Te Mn Mn Te Te Mn Mn Te Te Mn Mn Te Te Mn Mn Te Te Mn Mn Te Te Mn Mn Te", "substrate_atoms": 112, "positions_from_the_learned_potential_A": [[4.04, 6.66, 7.86], [0.71, 1.5, 8.17], [4.01, 4.01, 7.74], [2.59, 0.18, 7.17], [1.89, 3.82, 9.23], [1.61, 6.75, 9.1], [5.47, 4.71, 9.49], [3.81, 0.77, 9.17], [6.84, 2.76, 10.06], [3.54, 7.65, 10.6], [3.93, 4.34, 11.33], [2.56, 0.07, 11.18], [1.26, 5.85, 11.52], [1.86, 2.37, 12.13], [5.14, 2.39, 12.65], [5.19, 5.53, 13.17], [6.27, 0.18, 13.24], [0.56, 4.27, 13.42], [0.16, 7.74, 13.96], [3.59, 2.94, 14.96], [0.41, 0.92, 15.15], [2.16, 4.89, 15.15], [5.34, 6.9, 15.34], [5.58, 3.78, 16.34], [5.97, 0.31, 16.88], [0.85, 4.14, 17.06], [3.44, 1.56, 17.13], [6.89, 6.36, 17.66], [3.31, 6.36, 18.32], [7.02, 1.56, 18.84], [4.44, 4.14, 18.91], [2.39, 0.31, 19.1], [1.99, 3.78, 19.64], [1.76, 6.9, 20.64], [5.74, 4.89, 20.83], [3.99, 0.92, 20.83], [0.01, 2.94, 21.01], [3.74, 7.74, 22.01], [4.14, 4.27, 22.55], [2.69, 0.18, 22.74], [1.61, 5.53, 22.81], [1.56, 2.39, 23.33], [5.62, 2.45, 24.02], [4.82, 6.12, 24.17], [6.57, 0.28, 25.23], [0.11, 4.54, 24.63], [7.06, 9.05, 25.1], [2.93, 2.86, 25.69], [1.13, 0.51, 27.22], [1.5, 4.57, 26.62], [5.42, 7.36, 26.36], [4.75, 4.59, 26.5], [-0.03, 15.5, 29.39], [0.02, 3.41, 28.16], [5.21, 1.93, 26.95], [6.21, 5.81, 28.46], [0.38, 14.6, 7.86], [4.21, 9.44, 8.17], [0.35, 11.94, 7.74], [6.09, 8.12, 7.17], [5.39, 11.75, 9.23], [5.11, 14.68, 9.1], [1.8, 12.65, 9.49], [0.14, 8.71, 9.17], [3.18, 10.69, 10.06], [-0.12, 15.59, 10.6], [0.26, 12.27, 11.33], [6.06, 8.0, 11.18], [4.76, 13.78, 11.52], [5.36, 10.3, 12.13], [1.47, 10.32, 12.65], [1.52, 13.46, 13.17], [2.6, 8.11, 13.24], [4.06, 12.21, 13.42], [3.66, 15.68, 13.96], [-0.07, 10.87, 14.96], [3.91, 8.86, 15.15], [5.65, 12.82, 15.15], [1.68, 14.84, 15.34], [1.91, 11.71, 16.34], [2.31, 8.24, 16.88], [4.35, 12.08, 17.06], [6.94, 9.49, 17.13], [3.22, 14.29, 17.66], [6.8, 14.29, 18.32], [3.35, 9.49, 18.84], [0.77, 12.08, 18.91], [5.89, 8.24, 19.1], [5.49, 11.71, 19.64], [5.26, 14.84, 20.64], [2.07, 12.82, 20.83], [0.32, 8.86, 20.83], [3.51, 10.87, 21.01], [0.08, 15.68, 22.01], [0.47, 12.21, 22.55], [6.19, 8.11, 22.74], [5.1, 13.46, 22.81], [5.05, 10.32, 23.33], [2.04, 10.25, 23.49], [2.3, 13.01, 24.21], [2.4, 7.94, 24.54], [4.69, 12.18, 25.05], [3.91, 15.41, 24.99], [1.19, 10.93, 26.47], [3.25, 8.3, 26.81], [6.95, 12.33, 27.68], [2.02, 14.4, 26.56], [3.93, 10.96, 27.35], [0.24, 7.52, 29.98], [0.22, 11.5, 29.85], [0.57, 8.91, 27.93], [4.76, 15.13, 27.64], [4.54, 7.44, 53.31], [2.75, 7.44, 51.31], [5.66, 5.46, 51.72], [0.21, 3.47, 50.1], [3.75, 5.46, 49.55], [2.43, 7.44, 48.0], [6.24, 5.45, 48.11], [1.35, 5.45, 46.31], [4.91, 7.44, 46.31], [2.53, 7.44, 44.65], [6.14, 5.46, 44.65], [0.2, 3.48, 42.99], [3.76, 5.46, 42.99], [2.53, 7.44, 41.32], [6.14, 5.46, 41.32], [1.35, 5.45, 39.66], [4.91, 7.44, 39.66], [2.53, 7.44, 38.0], [6.14, 5.46, 38.0], [0.2, 3.48, 36.34], [3.76, 5.46, 36.34], [2.49, 7.42, 34.59], [6.15, 5.45, 34.59], [1.32, 5.38, 32.85], [4.85, 7.45, 33.0], [2.54, 7.4, 31.12], [5.96, 5.65, 31.22], [3.58, 5.42, 29.42], [4.58, 3.47, 53.31], [2.8, 3.47, 51.31], [5.7, 1.49, 51.72], [0.08, 15.37, 50.1], [3.8, 1.5, 49.55], [2.47, 3.47, 48.0], [6.28, 1.49, 48.11], [1.39, 1.48, 46.31], [4.95, 3.47, 46.31], [2.58, 3.47, 44.65], [6.18, 1.49, 44.65], [0.08, 15.38, 42.99], [3.81, 1.5, 42.99], [2.58, 3.48, 41.32], [6.18, 1.49, 41.32], [1.39, 1.48, 39.66], [4.95, 3.47, 39.66], [2.58, 3.47, 38.0], [6.18, 1.49, 38.0], [0.08, 15.38, 36.34], [3.81, 1.5, 36.34], [2.58, 3.46, 34.54], [6.25, 1.47, 34.54], [1.41, 1.48, 32.67], [5.05, 3.43, 32.82], [2.73, 3.43, 31.12], [6.11, 1.26, 31.02], [3.82, 1.46, 29.35], [4.46, 15.37, 53.31], [2.67, 15.37, 51.31], [5.58, 13.4, 51.72], [0.13, 11.41, 50.1], [3.67, 13.4, 49.55], [2.35, 15.37, 48.0], [6.15, 13.39, 48.11], [1.26, 13.39, 46.31], [4.82, 15.37, 46.31], [2.45, 15.37, 44.65], [6.05, 13.39, 44.65], [0.12, 11.41, 42.99], [3.68, 13.4, 42.99], [2.45, 15.38, 41.32], [6.05, 13.39, 41.32], [1.26, 13.39, 39.66], [4.82, 15.37, 39.66], [2.45, 15.37, 38.0], [6.05, 13.39, 38.0], [0.12, 11.41, 36.34], [3.68, 13.4, 36.34], [2.44, 15.39, 34.52], [6.09, 13.41, 34.58], [1.28, 13.43, 32.81], [4.82, 15.36, 32.89], [2.32, 15.25, 30.76], [6.01, 13.38, 31.14], [3.83, 13.22, 29.38], [4.5, 11.4, 53.31], [2.71, 11.41, 51.31], [5.62, 9.43, 51.72], [0.17, 7.44, 50.1], [3.71, 9.43, 49.55], [2.39, 11.41, 48.0], [6.2, 9.42, 48.11], [1.3, 9.42, 46.31], [4.87, 11.4, 46.31], [2.49, 11.41, 44.65], [6.1, 9.42, 44.65], [0.16, 7.45, 42.99], [3.72, 9.43, 42.99], [2.49, 11.41, 41.32], [6.09, 9.43, 41.32], [1.3, 9.42, 39.66], [4.87, 11.4, 39.66], [2.49, 11.41, 38.0], [6.1, 9.42, 38.0], [0.16, 7.45, 36.34], [3.72, 9.43, 36.34], [2.51, 11.44, 34.58], [6.12, 9.45, 34.61], [1.32, 9.46, 32.92], [4.9, 11.42, 32.97], [2.57, 11.39, 31.13], [6.15, 9.46, 31.16], [3.88, 9.4, 29.58]], "relaxed_positions_A": [[4.04, 6.66, 7.86], [0.71, 1.5, 8.17], [4.01, 4.01, 7.74], [2.59, 0.18, 7.17], [1.89, 3.82, 9.23], [1.61, 6.75, 9.1], [5.47, 4.71, 9.49], [3.81, 0.77, 9.17], [6.84, 2.76, 10.06], [3.54, 7.65, 10.6], [3.93, 4.34, 11.33], [2.56, 0.07, 11.18], [1.26, 5.85, 11.52], [1.86, 2.37, 12.13], [5.14, 2.39, 12.65], [5.19, 5.53, 13.17], [6.27, 0.18, 13.24], [0.56, 4.27, 13.42], [0.16, 7.74, 13.96], [3.59, 2.94, 14.96], [0.41, 0.92, 15.15], [2.16, 4.89, 15.15], [5.34, 6.9, 15.34], [5.58, 3.78, 16.34], [5.97, 0.31, 16.88], [0.85, 4.14, 17.06], [3.44, 1.56, 17.13], [6.89, 6.36, 17.66], [3.31, 6.36, 18.32], [7.02, 1.56, 18.84], [4.44, 4.14, 18.91], [2.39, 0.31, 19.1], [1.99, 3.78, 19.64], [1.76, 6.9, 20.64], [5.74, 4.89, 20.83], [3.99, 0.92, 20.83], [0.01, 2.94, 21.01], [3.74, 7.74, 22.01], [4.14, 4.27, 22.55], [2.69, 0.18, 22.74], [1.61, 5.53, 22.81], [1.56, 2.39, 23.33], [5.63, 2.46, 24.09], [4.82, 6.09, 24.17], [6.6, 0.25, 25.28], [0.13, 4.55, 24.65], [7.04, 9.13, 25.07], [2.93, 2.76, 25.75], [1.18, 0.55, 27.21], [1.5, 4.55, 26.65], [5.41, 7.33, 26.37], [4.65, 4.62, 26.56], [0.01, 15.45, 29.49], [0.03, 3.42, 28.21], [5.25, 1.92, 26.99], [6.22, 5.82, 28.47], [0.38, 14.6, 7.86], [4.21, 9.44, 8.17], [0.35, 11.94, 7.74], [6.09, 8.12, 7.17], [5.39, 11.75, 9.23], [5.11, 14.68, 9.1], [1.8, 12.65, 9.49], [0.14, 8.71, 9.17], [3.18, 10.69, 10.06], [-0.12, 15.59, 10.6], [0.26, 12.27, 11.33], [6.06, 8.0, 11.18], [4.76, 13.78, 11.52], [5.36, 10.3, 12.13], [1.47, 10.32, 12.65], [1.52, 13.46, 13.17], [2.6, 8.11, 13.24], [4.06, 12.21, 13.42], [3.66, 15.68, 13.96], [-0.07, 10.87, 14.96], [3.91, 8.86, 15.15], [5.65, 12.82, 15.15], [1.68, 14.84, 15.34], [1.91, 11.71, 16.34], [2.31, 8.24, 16.88], [4.35, 12.08, 17.06], [6.94, 9.49, 17.13], [3.22, 14.29, 17.66], [6.8, 14.29, 18.32], [3.35, 9.49, 18.84], [0.77, 12.08, 18.91], [5.89, 8.24, 19.1], [5.49, 11.71, 19.64], [5.26, 14.84, 20.64], [2.07, 12.82, 20.83], [0.32, 8.86, 20.83], [3.51, 10.87, 21.01], [0.08, 15.68, 22.01], [0.47, 12.21, 22.55], [6.19, 8.11, 22.74], [5.1, 13.46, 22.81], [5.05, 10.32, 23.33], [2.09, 10.28, 23.56], [2.21, 13.03, 24.31], [2.39, 7.92, 24.52], [4.6, 12.2, 24.98], [3.92, 15.45, 24.92], [1.09, 10.95, 26.53], [3.26, 8.41, 26.74], [6.56, 12.11, 27.72], [2.16, 14.48, 26.62], [4.06, 10.99, 27.33], [0.26, 7.54, 30.02], [0.12, 11.51, 29.94], [0.65, 8.71, 27.79], [4.89, 14.98, 27.56], [4.57, 7.45, 53.13], [2.79, 7.45, 51.13], [5.7, 5.47, 51.54], [0.24, 3.48, 49.92], [3.79, 5.47, 49.38], [2.46, 7.45, 47.82], [6.27, 5.46, 47.93], [1.38, 5.46, 46.13], [4.94, 7.44, 46.13], [2.57, 7.45, 44.47], [6.17, 5.47, 44.47], [0.24, 3.49, 42.81], [3.8, 5.47, 42.81], [2.57, 7.45, 41.15], [6.17, 5.47, 41.15], [1.38, 5.46, 39.48], [4.94, 7.44, 39.48], [2.57, 7.45, 37.82], [6.17, 5.47, 37.82], [0.24, 3.49, 36.16], [3.8, 5.47, 36.16], [2.52, 7.42, 34.5], [6.17, 5.45, 34.49], [1.35, 5.39, 32.79], [4.88, 7.49, 32.95], [2.57, 7.43, 31.17], [5.98, 5.65, 31.24], [3.61, 5.43, 29.55], [4.61, 3.48, 53.13], [2.83, 3.48, 51.13], [5.74, 1.5, 51.54], [0.12, 15.38, 49.92], [3.83, 1.51, 49.38], [2.5, 3.48, 47.82], [6.31, 1.5, 47.93], [1.42, 1.49, 46.13], [4.98, 3.48, 46.13], [2.61, 3.48, 44.47], [6.21, 1.5, 44.47], [0.11, 15.39, 42.81], [3.84, 1.51, 42.81], [2.61, 3.48, 41.15], [6.21, 1.5, 41.15], [1.42, 1.49, 39.48], [4.98, 3.48, 39.48], [2.61, 3.48, 37.82], [6.21, 1.5, 37.82], [0.11, 15.39, 36.16], [3.84, 1.51, 36.16], [2.62, 3.46, 34.44], [6.27, 1.48, 34.45], [1.41, 1.5, 32.67], [5.08, 3.44, 32.78], [2.78, 3.42, 31.16], [6.12, 1.27, 31.02], [3.8, 1.46, 29.45], [4.49, 15.38, 53.13], [2.7, 15.38, 51.13], [5.61, 13.4, 51.54], [0.16, 11.42, 49.92], [3.7, 13.41, 49.38], [2.38, 15.38, 47.82], [6.19, 13.4, 47.93], [1.3, 13.4, 46.13], [4.86, 15.38, 46.13], [2.48, 15.38, 44.47], [6.09, 13.4, 44.47], [0.15, 11.42, 42.81], [3.71, 13.41, 42.81], [2.48, 15.39, 41.15], [6.09, 13.4, 41.15], [1.3, 13.4, 39.48], [4.86, 15.38, 39.48], [2.48, 15.38, 37.82], [6.09, 13.4, 37.82], [0.15, 11.42, 36.16], [3.71, 13.41, 36.16], [2.48, 15.41, 34.44], [6.11, 13.42, 34.48], [1.3, 13.45, 32.81], [4.85, 15.37, 32.86], [2.27, 15.31, 30.83], [6.02, 13.41, 31.15], [3.74, 13.3, 29.56], [4.53, 11.41, 53.13], [2.75, 11.42, 51.13], [5.65, 9.44, 51.54], [0.2, 7.45, 49.92], [3.75, 9.44, 49.38], [2.42, 11.42, 47.82], [6.23, 9.43, 47.93], [1.34, 9.43, 46.13], [4.9, 11.41, 46.13], [2.53, 11.42, 44.47], [6.13, 9.43, 44.47], [0.19, 7.46, 42.81], [3.76, 9.44, 42.81], [2.52, 11.42, 41.15], [6.13, 9.44, 41.15], [1.34, 9.43, 39.48], [4.9, 11.41, 39.48], [2.53, 11.42, 37.82], [6.13, 9.43, 37.82], [0.19, 7.46, 36.16], [3.76, 9.44, 36.16], [2.53, 11.44, 34.5], [6.13, 9.47, 34.51], [1.34, 9.46, 32.9], [4.9, 11.43, 32.93], [2.53, 11.41, 31.18], [6.15, 9.47, 31.17], [3.82, 9.47, 29.72]], "largest_force_eV_per_A": 0.064}, "notes_on_the_results": {"warnings": ["The slab of MnTe carries a field, by which its levels are put 0.51 eV higher at the interface than in its middle. The values are less sure for that.", "Alone, the slab of MnTe has states deep in its gap, as a face that isn't fully reconstructed does. Its bare levels, the dipole and the work may therefore be far from a real surface's, and so may the line-up where the crystals hardly bond.", "The joined cell has next to no gap in r²SCAN, so the offsets depend on how the states there are filled.", "The joined cell has rearranged, moving an atom of Se in Ag₃AsSe₃ by 3.4 Å, and another search could end elsewhere.", "The crystals have begun to react or mix, and the values include that. These atoms have lost at least half of their shortest bonds to their own crystal, and are bonded to the other: 1 Se of Ag₃AsSe₃ (from As to Mn) and 1 Se of Ag₃AsSe₃ (from Ag to Mn).", "Alone, the slab of Ag₃AsSe₃ has rearranged, moving an atom of Ag by 1.2 Å. Its bare levels are that slab's, and the work is measured against it.", "In the joined cell, through much of the slab of Ag₃AsSe₃, some distances between neighbours have changed by about 0.7 Å beyond any strain, so it may no longer have the structure that is named."]}, "run_times": ["structure search with the learned potential PET-MAD and D3 (224 atoms): 551 s on 16 vCPUs (AMD EPYC).", "r²SCAN+rVV10 potentials and edges of a bulk crystal in our DFT code, 2 runs (4 to 14 atoms): 6 to 8 s each on 16 vCPUs (AMD EPYC).", "HSE06 band edges of a bulk crystal in our DFT code, 2 runs (4 to 14 atoms): 14 to 40 s each on 16 vCPUs (AMD EPYC).", "r²SCAN+rVV10 relaxation of a slab in our DFT code (224 atoms): 2,879 s on 60 vCPUs (AMD EPYC).", "r²SCAN+rVV10 single point of a slab in our DFT code (224 atoms): 655 s on 60 vCPUs (Intel Xeon).", "r²SCAN+rVV10 relaxation of a slab in our DFT code, 2 runs (112 atoms): 179 to 945 s each on 16 vCPUs (AMD EPYC, Intel Xeon).", "r²SCAN+rVV10 single point of a slab in our DFT code, 2 runs (112 atoms): 189 to 222 s each on 16 vCPUs (AMD EPYC, Intel Xeon)."]}